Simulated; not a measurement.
{"formula": "Y2InSbO7", "space_group": "Imma", "property": "Raman spectrum", "method": {"name": "harmonic modes at Γ, from force constants, Born charges and Raman tensors by perturbation theory in r²SCAN, with Placzek's formula for a powder's areas at 532 nm and 300 K, off resonance", "program": "The DFT code, with our own scripts for the modes, their symmetries and their areas", "known_error": "In our tests on 40 insulators, half of 110 measured Raman lines were met within 1.4%, and nine in ten within 7%; the line of largest area was the one that is measured strongest in 8 of 10 crystals (whose spectra we took from memory), and no efficiency was set against a measured one."}, "notes": ["Strongest means of largest area. Widths aren't calculated, and a narrow line may stand taller.", "Only a few kinds of bond are examined in naming a mode's motion, so it may also stretch others.", "The values leave out spin–orbit coupling.", "The remaining notes are on the crystal's structure and ground state.", "The gap in r²SCAN is typically 20 to 30% too narrow, by our tests."], "caution": "Some of these results are doubtful; see the notes after them.", "structure": {"cell": {"a": 7.28, "b": 7.468, "c": 10.408}, "sites": [["Y", "4a", 0, 0, 0], ["Y", "4c", 0.25, 0.25, 0.25], ["In", "4d", 0.25, 0.25, 0.75], ["Sb", "4b", 0, 0, 0.5], ["O", "4e", 0, 0.25, 0.1298], ["O", "4e", 0, 0.25, 0.4342], ["O", "4e", 0, 0.25, 0.8564], ["O", "16j", 0.2011, 0.0229, 0.6252]], "relaxed_in": "r²SCAN", "starting_structure": "a guess, made by putting other elements into another crystal's structure, and relaxing or resizing it with learned potentials"}, "values": {"lines_allowed_by_symmetry": 21, "strongest_line_cm-1": 493, "strongest_line_percent_of_area": 27, "strongest_line_efficiency_1e-9_per_cm_per_sr": 110, "total_efficiency_1e-9_per_cm_per_sr": 400, "lines": [{"frequency_cm-1": 178, "symmetry": "B2g", "area_percent_of_strongest": "<1", "kinetic_energy_and_motion": "O 100%"}, {"frequency_cm-1": 209, "symmetry": "B1g", "area_percent_of_strongest": "<1", "kinetic_energy_and_motion": "O 100%"}, {"frequency_cm-1": 234, "symmetry": "B2g", "area_percent_of_strongest": 37, "kinetic_energy_and_motion": "O 100%"}, {"frequency_cm-1": 278, "symmetry": "Ag", "area_percent_of_strongest": 21, "kinetic_energy_and_motion": "O 100%"}, {"frequency_cm-1": 293, "symmetry": "B3g", "area_percent_of_strongest": 2, "kinetic_energy_and_motion": "O 100%"}, {"frequency_cm-1": 346, "symmetry": "Ag", "area_percent_of_strongest": 11, "kinetic_energy_and_motion": "O 100%"}, {"frequency_cm-1": 352, "symmetry": "B3g", "area_percent_of_strongest": 17, "kinetic_energy_and_motion": "O 100%"}, {"frequency_cm-1": 372, "symmetry": "B1g", "area_percent_of_strongest": 8, "kinetic_energy_and_motion": "O 100%"}, {"frequency_cm-1": 378, "symmetry": "B3g", "area_percent_of_strongest": 34, "kinetic_energy_and_motion": "O 100%"}, {"frequency_cm-1": 408, "symmetry": "Ag", "area_percent_of_strongest": 20, "kinetic_energy_and_motion": "O 100%"}, {"frequency_cm-1": 426, "symmetry": "B2g", "area_percent_of_strongest": 8, "kinetic_energy_and_motion": "O 100%"}, {"frequency_cm-1": 493, "symmetry": "B2g", "area_percent_of_strongest": 2, "kinetic_energy_and_motion": "O 100%"}, {"frequency_cm-1": 493, "symmetry": "Ag", "area_percent_of_strongest": 100, "kinetic_energy_and_motion": "O 100%"}, {"frequency_cm-1": 494, "symmetry": "B3g", "area_percent_of_strongest": 3, "kinetic_energy_and_motion": "O 100%"}, {"frequency_cm-1": 530, "symmetry": "Ag", "area_percent_of_strongest": 7, "kinetic_energy_and_motion": "O 100%"}, {"frequency_cm-1": 567, "symmetry": "B2g", "area_percent_of_strongest": 2, "kinetic_energy_and_motion": "O 100%"}, {"frequency_cm-1": 569, "symmetry": "B1g", "area_percent_of_strongest": "<1", "kinetic_energy_and_motion": "O 100%; stretches Sb–O"}, {"frequency_cm-1": 606, "symmetry": "B3g", "area_percent_of_strongest": "<1", "kinetic_energy_and_motion": "O 100%; stretches Sb–O"}, {"frequency_cm-1": 702, "symmetry": "B2g", "area_percent_of_strongest": 4, "kinetic_energy_and_motion": "O 100%; stretches Sb–O"}, {"frequency_cm-1": 742, "symmetry": "Ag", "area_percent_of_strongest": 87, "kinetic_energy_and_motion": "O 100%; stretches Sb–O"}, {"frequency_cm-1": 806, "symmetry": "B3g", "area_percent_of_strongest": "<1", "kinetic_energy_and_motion": "O 100%; stretches Sb–O"}], "optical_modes_by_where_symmetry_allows_them": {"Raman": "6Ag + 3B1g + 6B2g + 6B3g", "infrared": "13B1u + 11B2u + 11B3u", "neither Raman nor infrared": "7Au"}, "mean_electronic_permittivity": 4.02}, "ground_state": {"method": "r²SCAN", "program": "dft", "energy_above_hull_meV_per_atom": 0, "magnetic_order": "none"}, "notes_on_the_results": {"notes": ["The line at 742 cm⁻¹ is 87% as strong as the strongest, so a small error could make them change places.", "In the vibration at 493 cm⁻¹, with the largest move of an atom taken as 0.1 Å, the first-order changes of length include +0.03 Å for Sb–O (1.97 to 1.99 Å long), +0.05 to +0.06 Å for In–O (2.13 to 2.17 Å long) and −0.08 to 0.00 Å for Y–O (2.21 to 2.64 Å long, and changing most at 2.44).", "For the three strongest lines, the sites with at least 15% of the kinetic energy are: O4 (67%) and O2 (18%) in the Ag line at 493 cm⁻¹; O4 (100%) in the Ag line at 742 cm⁻¹; O4 (88%) in the B2g line at 234 cm⁻¹. An element's sites are numbered in the structure's order.", "A separate calculation of its harmonic spectrum, by frozen waves, found no imaginary mode at its own wavevectors."]}, "run_times": {"this_property": ["r²SCAN DFPT Γ-point phonons, permittivity and Born charges with their ground state (22 atoms, 45 k-points, further k-points of its own for the field's response): 49 s on 16 vCPUs (AMD EPYC).", "r²SCAN DFPT Raman tensors and χ⁽²⁾ with their ground state (22 atoms, 3×3×3 k-mesh, 4×4×4 k-mesh for the density and further k-points of its own for the field's response): 82 s on 16 vCPUs (Intel Xeon).", "Together these used 35 vCPU-minutes."]}}